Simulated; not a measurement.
{"series": "Pairs of C on a site of Si with a defect on a site of Si in β-Si3N4, at the charge -2", "what_changes": "the partner", "about": "These values are gathered from the members' own records, and the series may have further members that aren't given here. A pair of members is compared in the methods that have both. The methods disagree on it if two put it in opposite orders, each by more than any stated margin, and it's otherwise too close to tell if one is within that margin. Signs are counted likewise. A percentage is null where the mean size is within the margin. Agreement between methods doesn't show that they're right.", "quantities": [{"quantity": "the relaxation volume with the Fermi level tied to the valence band's edge, in Å³", "methods_and_checks": ["Plane-wave PAW DFT, from supercells' stresses, with each method on its own lattice. Against measurements, and as a share of their mean size, HSE06 missed the volumes of 12 dopants in Si, Ge, GaAs and diamond by 20% on average, the pressure shifts of 16 levels in Si, Ge, GaAs and InP by 19%, and the traceless dipoles of 6 defects in Si and diamond by 26%, with every clear sign right. Most of those levels' shifts are largely the band's own. No other host was checked, and so no oxide or nitride."], "members": [{"member": "Al on a site of Si", "note": "In the search this pair lay above its separated parts at every Fermi level, so it isn't bound, and would last only while they can't move.", "HSE06": 1.3, "DD-r²SCAN": 1.4, "r²SCAN": 1.5}, {"member": "C on a site of Si", "HSE06": -7.8, "DD-r²SCAN": -7.6, "r²SCAN": -7.3}, {"member": "Ge on a site of Si", "HSE06": 2.5, "DD-r²SCAN": 2.4, "r²SCAN": 2.9}, {"member": "Mg on a site of Si", "HSE06": 5.2, "DD-r²SCAN": 5.1, "r²SCAN": 5.4}], "agreement": {"margin": 0.7, "all methods": {"on_each_member's_sign": {"agree": 4, "disagree": 0}, "on_each_pair's_order": {"agree": 6, "disagree": 0}}, "DD-r²SCAN against HSE06": {"on_each_member's_sign": {"agree": 4, "disagree": 0}, "on_each_pair's_order": {"agree": 6, "disagree": 0}, "mean_difference": 0.025, "mean_absolute_difference_as_percent_of_the_mean_size": 3.0, "mean_absolute_difference_in_changes_between_members_as_percent_of_their_mean_size": 2.7}, "r²SCAN against HSE06": {"on_each_member's_sign": {"agree": 4, "disagree": 0}, "on_each_pair's_order": {"agree": 6, "disagree": 0}, "mean_difference": 0.325, "mean_absolute_difference_as_percent_of_the_mean_size": 7.7, "mean_absolute_difference_in_changes_between_members_as_percent_of_their_mean_size": 2.7}}}]}